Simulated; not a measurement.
{"formula": "Bi3Mg2Sb3O14", "space_group": "R-3m", "property": "Bader charges", "method": {"name": "r²SCAN, with Bader's analysis of the density", "program": "our DFT code", "known_error": "In our tests on over 100 crystals, our DFT code's and VASP's mean charges of an element differed by 0.01 e in the median, and by about 0.3 e at most, in perchlorates, where our DFT code's match a calculation with all the electrons."}, "notes": ["A Bader charge is not an oxidation state: in a salt it's usually smaller, and in an alloy it also counts how the atoms share the space.", "Our own script averages the atoms' charges, and gives any maximum of the density on a bond between two like atoms of a non-metal or metalloid to those atoms.", "The values leave out spin–orbit coupling.", "The remaining notes are on the crystal's structure and ground state.", "With spin–orbit coupling a gap in r²SCAN is usually too narrow, so it needn't be nearer the real one than the gap without."], "structure": {"cell": {"a": 7.404, "c": 17.713}, "sites": [["Bi", "9d", 0.5, 0, 0.5], ["Mg", "3a", 0, 0, 0], ["Mg", "3b", 0, 0, 0.5], ["Sb", "9e", 0.5, 0, 0], ["O", "6c", 0, 0, 0.1113], ["O", "18h", 0.1345, 0.8655, 0.6866], ["O", "18h", 0.1426, 0.8574, 0.4419]], "relaxed_in": "r²SCAN", "starting_structure": "a guess, made by putting other elements into another crystal's structure, and relaxing or resizing it with learned potentials"}, "values": {"mean_charges_e": {"Bi": 2.01, "Mg": 1.77, "Sb": 3.09, "O": -1.35}, "mean_basin_volumes_Å3": {"Bi": 17.2, "Mg": 5.2, "Sb": 8.9, "O": 13.7}}, "ground_state": {"method": "r²SCAN", "program": "our DFT code", "energy_above_hull_meV_per_atom": 7, "magnetic_order": "none"}, "notes_on_the_results": {"notes": ["The remaining notes are on the crystal's structure and ground state.", "Without spin–orbit coupling, a wide gap in r²SCAN of an oxide of Bi is typically within about 10% of the measured edge of absorption."]}, "run_times": {"this_property": ["Our DFT code, r²SCAN single point with Bader charges (22 atoms, 5×5×5 k-mesh): 20 s on 4 vCPUs (AMD EPYC)."]}}